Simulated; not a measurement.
{"film": "amorphous In–Ga–Zn oxide (In:Ga:Zn = 3:1:2)", "defect": "an oxygen vacancy", "series": "Oxygen vacancies in amorphous In–Ga–Zn oxide (In:Ga:Zn = 3:1:2), from site to site", "method": "Plane-wave PAW DFT in our DFT code, at the one k-point (¼, ¼, ¼) and at the film's own fixed lattice. r²SCAN found the structures, with the middle of a smooth cutoff at 330 eV in the searches and then at 540 eV. HSE06, DD-PBE0 and HISS are single points at those structures, at 510 eV. DD-PBE0 has 1/ε∞ = 0.26 of exact exchange, by the film's calculated ε∞, and HISS is a double range-separated hybrid. An even number of electrons was relaxed without spin, and then tested for a lower magnetic state in r²SCAN, but in the hybrids only at saddles with a narrow gap. \"HSE06, relaxed\" is no single point, but has each structure converged again in HSE06. At each charge DFT relaxed starting structures about the site, and for a full shell that stayed there a learned potential proposed more. The lowest form at the site was taken, which needn't be the lowest in the cell. Where hops were searched, it then settled, step by step, into any lower minimum that it reaches with its electrons kept, either over less than 0.2 eV or, if that minimum is no hop away, by a way no higher than its lowest hop. Values are for the settled form unless they say otherwise. A vacancy lies at that O site of the perfect film which is left over when all O are matched to those by the least movement, so it can move while trapped electrons stay on some of the same metals. An ionised one often settles at another site, and its main level then includes that move. Annealing, which wasn't done, would let an ionised one find lower sites and the glass close up further about it, and so raise its levels. A hop moves an O or H by over 1.5 Å to another site, or changes what an H is bonded to. It keeps any trapped electrons at every minimum and saddle on its way, and in r²SCAN has a barrier back of at least 0.15 eV. Its barrier is r²SCAN's highest saddle over the start, with no zero-point energy or correction for images. Where it has several, those within 0.1 eV of that one were tested too, and some lower ones, as where its prefactor is large. Its rate adds the waiting time over any of them that lengthens the wait by a quarter or more in some method. An untested one may still be the slowest. A rate is along that one way, and counts no time in any minimum but the start. A hop's end may fall further. A single hop may be undone, so these aren't the activation energies of diffusion. Climbing-image nudged elastic bands (NEBs) ran towards the likeliest neighbouring minima. A saddle was sought at each hump, and any that converged was relaxed down both sides, until saddles, or NEBs with no hump, joined the two ends, or a few rounds had run. The lowest hops found are given, with each sort of end in turn. Rates are from harmonic transition-state theory with quantum modes and no thermal expansion, times Skodje and Truhlar's tunnelling factor for a parabolic barrier. A prefactor is one saddle's rate divided by exp(−barrier/kT), so it includes the zero-point energy, which the barrier leaves out. Every method's rate has r²SCAN's prefactor, in which any other mode within 15 cm⁻¹ of zero counts as 15. The modes are the whole cell's, at the lower cutoff. Structures and charges are r²SCAN's. In, Ga and Zn count as bonded to O within 2.65, 2.35 and 2.5 Å, and to H within 2.45, 2.2 and 2.25. A bond to O is broken or made if it passes that by 0.15 Å on both sides. Coordinates are in Å from the O, the vacant site, the H or the middle of two H.", "film's_making": "The film is modelled by 7 cubic, periodic and stoichiometric cells of 168 atoms, with no surface and no hydrogen of their own. A learned potential cooled each from a melt, at 10 K/ps from 1,900 to 700 K, at no pressure. 1 more of this film's cells was dropped for beginning to crystallise. r²SCAN relaxed the cells to zero pressure, though a cube keeps a shear stress of about 1 GPa, and aged them: it put a vacancy (neutral, and +2) or a proton at each O, or a hydride beside each metal atom, relaxed, undid that and relaxed again, and kept any form that was over 0.04 eV lower with no O–O or metal–metal bond. A wider search can still find lower ones. A sputtered or ALD film isn't made so, and its structure may differ.", "known_errors": "At 34 sites r²SCAN's search was repeated with twice the effort and another seed. Of their 50 lowest barriers, 37 stayed within 0.05 eV. The rest moved by a median of 24%, and three several-fold, mostly as the defect began in another form. At the full cutoff and with opposite finite differences, 12 hops' r²SCAN prefactors moved by 0.08 of a decade (root mean square; 20%), but the harmonic approximation itself wasn't tested. Converged again in cells eight times as large, in r²SCAN at the lower cutoff, 61 barriers moved by 0.10 eV (root mean square; 12% of their mean), and most where the defect rearranges the film widely. Nine more had saddles whose filled level lay over r²SCAN's conduction edge or within 0.3 eV of it, and at least four of those ionised. Even with their electrons kept at the defect, the nine fell by 25% on average (17% in HSE06 at those structures), and two by over 75%. At the same structures, 31 r²SCAN barriers differed in VASP by 0.05 eV (root mean square; 6%). Against the RPA at the same structures, 36 barriers of defects with H were on average 12% lower in r²SCAN, and 7 to 8% in HSE06 and DD-PBE0, while HISS's scattered by 12%. For 24 of bare vacancies, the root mean square difference was 5% in HSE06 and DD-PBE0, 10% in r²SCAN and 14% in HISS. ", "lab_check": "We found no measured barrier or rate that is known to be this defect's, so these values are unchecked. Models of films' anneals and transistors' drift that were built on like calculations have missed their tests against measurements.", "cell": {"atoms": "In36 Ga12 Zn24 O96", "side_Å": 12.93, "film's_density_g/cm³": 6.19}, "site": "cell 4, site 139 (InGaZn2), an O that was chosen at random, apart from its cell's others", "charges": [{"charge": "+2", "start": {"vacant_O_site_in_the_perfect_film": {"its_metals_(and_how_many_O_each_has)": "Ga at 1.85 Å (4 O), Zn at 2.02 Å (4 O), Zn at 2.05 Å (4 O), In at 2.11 Å (5 O)", "Bader_charge_e": -1.3, "electron's_potential_energy_over_the_mean_at_O_eV": -0.31}}, "search": "11 relaxations at neighbouring places, 40 NEBs and 36 saddles", "hops": [{"hop": "the vacancy moves", "saddles_on_the_way": 4, "at_the_highest": "a rearrangement on the way", "film's_change": {"furthest_move": "O by 1.94 Å", "move_over_0.5_Å": "13 O, 1 Zn, 3 In and 1 Ga", "bonds_broken": "4 In–O, 1 Ga–O and 4 Zn–O", "bonds_made": "2 In–O, 2 Ga–O and 6 Zn–O"}, "saddle": {"its_unstable_mode_moves_most": "O", "moving_O's_metals": "Ga at 1.85 Å (4 O), Zn at 2.07 Å (5 O), In at 2.39 Å (5 O), Zn at 2.41 Å (5 O)", "atoms_within_3.5_Å_of_the_moving_O_xyz": "O 0.00 0.00 0.00; Ga 0.78 -1.30 -1.06; Zn -1.13 -1.12 1.32; In 1.55 1.31 1.28; Zn -1.95 -0.52 -1.32; O 0.40 -2.59 0.18; O -0.11 2.32 1.68; O -2.58 1.49 -0.63; O -2.35 -1.94 -0.04; O -0.68 -2.10 -2.18; O 2.43 -1.06 -1.75; O -2.45 0.19 2.13; O -0.06 3.03 -1.42; O 0.54 0.73 -3.29; O 3.33 0.41 0.88", "imaginary_wavenumber_cm⁻¹": 89}, "end": {"metals_about_the_emptied_site": "In3Zn"}, "end_over_the_start_eV": {"r²SCAN": -0.07, "HSE06": 0.06, "DD-PBE0": 0.08, "HISS": 0.28, "HSE06, relaxed": 0.1}, "barrier_eV": {"r²SCAN": 0.61, "HSE06": 0.83, "DD-PBE0": 0.85, "HISS": 1.13, "HSE06, relaxed": 0.9}, "barrier's_range_across_methods": {"eV": 0.52, "percent_of_their_mean": 60}, "zero-point_change_eV": -0.09, "other_saddles_that_slow_it": [{"over_r²SCAN's_highest_eV": {"r²SCAN": -0.02, "HSE06": -0.05, "DD-PBE0": -0.05, "HISS": -0.1}, "imaginary_wavenumber_cm⁻¹": 91, "zero-point_change_eV": -0.08, "prefactor_THz": {"100 °C": 61.0, "250 °C": 45.0, "400 °C": 39.0}}, {"over_r²SCAN's_highest_eV": {"r²SCAN": -0.05, "HSE06": -0.03, "DD-PBE0": -0.02, "HISS": 0.02}, "imaginary_wavenumber_cm⁻¹": 184, "zero-point_change_eV": -0.1, "prefactor_THz": {"100 °C": 260.0, "250 °C": 170.0, "400 °C": 140.0}}], "rates": {"100 °C": {"prefactor_THz": 110.0, "log10_of_the_rate_per_second": {"r²SCAN": 5.5, "HSE06": 2.6, "DD-PBE0": 2.3, "HISS": -1.5, "HSE06, relaxed": 1.7}, "range_in_decades": 6.9}, "250 °C": {"prefactor_THz": 76.0, "log10_of_the_rate_per_second": {"r²SCAN": 7.6, "HSE06": 5.6, "DD-PBE0": 5.4, "HISS": 2.7, "HSE06, relaxed": 5.0}, "range_in_decades": 4.9}, "400 °C": {"prefactor_THz": 65.0, "log10_of_the_rate_per_second": {"r²SCAN": 8.9, "HSE06": 7.3, "DD-PBE0": 7.1, "HISS": 5.1, "HSE06, relaxed": 6.8}, "range_in_decades": 3.8}}, "notes": ["Its rates count the other saddles given too, while the barrier and the prefactor beside them are those of r²SCAN's highest alone. A height over it is from single points at both saddles, as the search left them, with spin tested only at a narrow gap. Relaxed HSE06 takes HSE06's."]}, {"hop": "the vacancy moves", "saddles_on_the_way": 3, "film's_change": {"furthest_move": "O by 1.90 Å", "move_over_0.5_Å": "11 O, 1 Ga, 3 Zn and 1 In", "bonds_broken": "3 In–O, 2 Ga–O and 4 Zn–O", "bonds_made": "2 In–O, 2 Ga–O and 5 Zn–O"}, "saddle": {"its_unstable_mode_moves_most": "Ga", "moving_O's_metals": "Ga at 1.82 Å (4 O), Zn at 1.92 Å (3 O), In at 2.14 Å (5 O)", "atoms_within_3.5_Å_of_the_moving_O_xyz": "O 0.00 0.00 0.00; Ga 0.14 -0.60 -1.72; Zn -1.40 1.23 0.48; In -0.50 -1.37 1.56; Ga 1.78 1.13 1.44; O 1.24 -0.33 2.31; O -1.51 0.37 2.18; O -0.55 0.94 -2.47; O 1.84 -1.27 -1.82; O -1.21 -3.01 0.55; O -2.67 2.07 -0.56; O -0.74 -1.82 -2.80; O 1.35 3.03 -1.04", "imaginary_wavenumber_cm⁻¹": 71}, "end": {"metals_about_the_emptied_site": "Ga2Zn"}, "end_over_the_start_eV": {"r²SCAN": -0.5, "HSE06": -0.36, "DD-PBE0": -0.37, "HISS": -0.32, "HSE06, relaxed": -0.3}, "barrier_eV": {"r²SCAN": 0.61, "HSE06": 0.78, "DD-PBE0": 0.79, "HISS": 0.94, "HSE06, relaxed": 0.84}, "barrier's_range_across_methods": {"eV": 0.33, "percent_of_their_mean": 42}, "zero-point_change_eV": -0.04, "other_saddles_that_slow_it": [{"over_r²SCAN's_highest_eV": {"r²SCAN": 0.0, "HSE06": 0.06, "DD-PBE0": 0.07, "HISS": 0.18}, "imaginary_wavenumber_cm⁻¹": 89, "zero-point_change_eV": -0.09, "prefactor_THz": {"100 °C": 110.0, "250 °C": 76.0, "400 °C": 65.0}}], "rates": {"100 °C": {"prefactor_THz": 17.0, "log10_of_the_rate_per_second": {"r²SCAN": 4.9, "HSE06": 2.5, "DD-PBE0": 2.3, "HISS": -1.2, "HSE06, relaxed": 1.6}, "range_in_decades": 6.1}, "250 °C": {"prefactor_THz": 15.0, "log10_of_the_rate_per_second": {"r²SCAN": 7.2, "HSE06": 5.5, "DD-PBE0": 5.3, "HISS": 3.0, "HSE06, relaxed": 4.8}, "range_in_decades": 4.2}, "400 °C": {"prefactor_THz": 14.0, "log10_of_the_rate_per_second": {"r²SCAN": 8.5, "HSE06": 7.1, "DD-PBE0": 7.0, "HISS": 5.3, "HSE06, relaxed": 6.6}, "range_in_decades": 3.2}}, "notes": ["Its rates count the other saddle given too, while the barrier and the prefactor beside them are those of r²SCAN's highest alone. A height over it is from single points at both saddles, as the search left them, with spin tested only at a narrow gap. Relaxed HSE06 takes HSE06's."]}, {"hop": "the vacancy moves", "saddles_on_the_way": 3, "film's_change": {"furthest_move": "O by 2.78 Å", "move_over_0.5_Å": "18 O, 3 Zn, 2 Ga and 2 In", "bonds_broken": "5 In–O, 3 Ga–O and 7 Zn–O", "bonds_made": "3 In–O, 4 Ga–O and 11 Zn–O"}, "saddle": {"its_unstable_mode_moves_most": "O", "moving_O's_metals": "Zn at 1.84 Å (4 O), Zn at 1.89 Å (4 O), Zn at 1.93 Å (4 O)", "atoms_within_3.5_Å_of_the_moving_O_xyz": "O 0.00 0.00 0.00; Zn 1.11 1.11 0.97; Zn -0.15 0.87 -1.66; Zn -1.12 -1.53 -0.35; O -2.07 -0.75 1.44; O -1.08 -0.85 -2.29; O 1.96 0.85 -1.62; Ga 2.54 -0.78 -1.03; O 0.77 0.11 2.75; O 2.75 -0.53 0.80; In 1.51 -1.65 2.04; Zn -1.11 0.05 2.93; Zn -3.02 0.80 0.75; O -1.59 1.98 2.03; O 1.62 -1.98 -2.13", "imaginary_wavenumber_cm⁻¹": 63}, "end": {"metals_about_the_emptied_site": "Ga2Zn"}, "end_over_the_start_eV": {"r²SCAN": 0.4, "HSE06": 0.72, "DD-PBE0": 0.75, "HISS": 1.17}, "barrier_eV": {"r²SCAN": 1.37, "HSE06": 1.59, "DD-PBE0": 1.61, "HISS": 1.95, "HSE06, relaxed": 1.65}, "barrier's_range_across_methods": {"eV": 0.58, "percent_of_their_mean": 36}, "zero-point_change_eV": -0.1, "rates": {"100 °C": {"prefactor_THz": 110.0, "log10_of_the_rate_per_second": {"r²SCAN": -4.4, "HSE06": -7.4, "DD-PBE0": -7.8, "HISS": -12.2, "HSE06, relaxed": -8.2}, "range_in_decades": 7.8}, "250 °C": {"prefactor_THz": 70.0, "log10_of_the_rate_per_second": {"r²SCAN": 0.7, "HSE06": -1.5, "DD-PBE0": -1.7, "HISS": -4.9, "HSE06, relaxed": -2.0}, "range_in_decades": 5.6}, "400 °C": {"prefactor_THz": 58.0, "log10_of_the_rate_per_second": {"r²SCAN": 3.5, "HSE06": 1.9, "DD-PBE0": 1.7, "HISS": -0.8, "HSE06, relaxed": 1.4}, "range_in_decades": 4.3}}, "notes": ["At the end, relaxing in HSE06 led to another structure, with a move of 1.1 Å, so that has no value."]}]}, {"charge": "0", "start": {"vacant_O_site_in_the_perfect_film": {"its_metals_(and_how_many_O_each_has)": "Ga at 1.85 Å (4 O), Zn at 2.02 Å (4 O), Zn at 2.05 Å (4 O), In at 2.11 Å (5 O)", "Bader_charge_e": -1.3, "electron's_potential_energy_over_the_mean_at_O_eV": -0.31}, "trapped_electrons": {"of_the_highest_filled_level": "Ga with 3 O has 17% (and gains 0.58 e), In with 4 O has 13% (and gains 0.54 e)", "closest_of_those_metals": "Ga–In at 2.55 Å, against 3.30 in the perfect film"}}, "search": "12 relaxations at neighbouring places, 21 NEBs and 23 saddles", "ionising": "It can give electrons to the conduction band. In r²SCAN the lowest such way found has its top 0.55 eV over the start. That is only an upper bound, and has no rate, since the band lies well over its true edge at this k-point. That way is lower than any hop that was found at this charge, so in r²SCAN it would probably ionise first.", "hops": [{"hop": "the vacancy moves", "saddles_on_the_way": 3, "film's_change": {"furthest_move": "O by 2.56 Å", "move_over_0.5_Å": "4 O, 2 Zn and 3 In", "bonds_broken": "2 In–O, 1 Ga–O and 4 Zn–O", "bonds_made": "2 In–O, 1 Ga–O and 3 Zn–O"}, "saddle": {"its_unstable_mode_moves_most": "O", "moving_O's_metals": "Zn at 1.95 Å (4 O), Zn at 2.05 Å (4 O), In at 2.05 Å (4 O)", "atoms_within_3.5_Å_of_the_moving_O_xyz": "O 0.00 0.00 0.00; Zn 0.61 1.86 -0.06; Zn -1.54 -0.81 -1.07; In 1.49 -1.18 0.77; Ga 1.78 -0.27 -1.80; O -2.57 0.06 0.42; Zn -1.61 0.70 2.01; O -1.04 2.56 -0.79; O 1.30 1.52 -2.07; O 0.77 -3.04 0.04; Zn -0.73 1.81 -2.55; O -1.57 0.07 -2.93; O 3.05 0.06 1.37; O 1.83 2.65 1.08; Zn -2.89 1.89 -0.23", "imaginary_wavenumber_cm⁻¹": 234}, "end": {"trapped_electrons": {"of_the_highest_filled_level": "In with 4 O has 24% (and gains 0.68 e), Zn with 3 O has 18% (and gains 0.37 e)", "closest_of_those_metals": "In–Zn at 2.68 Å, against 3.35 in the perfect film"}, "metals_about_the_emptied_site": "InZn3"}, "end_over_the_start_eV": {"r²SCAN": -0.28, "HSE06": -0.27, "DD-PBE0": -0.26, "HISS": -0.16, "HSE06, relaxed": -0.29}, "barrier_eV": {"r²SCAN": 1.34, "HSE06": 1.57, "HSE06, relaxed": 1.45}, "barrier's_range_across_methods": {"eV": 0.22, "percent_of_their_mean": 15}, "zero-point_change_eV": -0.03, "notes": ["At the saddle, in DD-PBE0 and HISS, the electrons lie in the conduction band, so there is no value.", "At the saddle, in r²SCAN, HSE06 and relaxed HSE06, the highest filled level lies over the conduction edge or within 0.3 eV of it, so in a larger cell the band may take its electrons.", "At the saddle, in DD-PBE0 and HISS, two electrons are unpaired, though the structure was found without spin.", "At the saddle, the program warns of gap_may_close in DD-PBE0 and HISS."]}]}], "note_on_the_runs": "A run of rough relaxations has up to four, with the time of all and the steps of the longest.", "run_times": ["rough r²SCAN relaxations of a search, in our DFT code, 6 runs (167 atoms): 293 to 436 s each on 8 vCPUs (AMD EPYC).", "rough r²SCAN bands, with their saddles and descents, in our DFT code, 61 runs (167 atoms): 87 to 1,683 s each on 8 vCPUs (AMD EPYC, Intel Xeon).", "r²SCAN saddle search and single point, in our DFT code, 5 runs (167 atoms): 248 to 454 s each on 8 vCPUs (AMD EPYC).", "single points in HSE06, DD-PBE0, HISS, with the search for lower states, in our DFT code, 7 runs (167 atoms): 38 to 263 s each on one H200.", "HSE06 saddle search and single point, in our DFT code, 3 runs (167 atoms): 31 to 39 s each on one H200.", "r²SCAN relaxation and single point, in our DFT code, 4 runs (167 atoms): 188 to 231 s each on 8 vCPUs (AMD EPYC).", "HSE06 relaxation and single point, in our DFT code, 4 runs (167 atoms): 24 to 30 s each on one H200.", "the whole cell's rough r²SCAN force constants, by finite differences, in our DFT code, 5 runs (167 atoms): 156 to 202 s each on one H200.", "the whole cell's rough r²SCAN force constants, by finite differences, in our DFT code, 3 runs (167 atoms): 161 to 193 s each on one H100.", "HSE06 saddle search and single point, in our DFT code (167 atoms): 87 s on one H100.", "single points in HSE06, DD-PBE0, HISS, with the search for lower states, in our DFT code (167 atoms): 48 s on one H100.", "single points in r²SCAN, HSE06, DD-PBE0, HISS, with the search for lower states, in our DFT code, 4 runs (167 atoms): 44 to 48 s each on one H100."]}